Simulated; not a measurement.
{"formula": "Hf3NiAl2N", "space_group": "Fd-3m", "property": "plasma frequency and Fermi velocity", "method": {"name": "r²SCAN", "program": "The DFT code and BoltzTraP2 26.3.1", "known_error": "In our tests on 28 metals, its plasma frequencies missed the measured ones by 13% in the median and were mostly too high, most of all in the magnets Fe and FeSn, at 1.7 and 2.6 times the measured."}, "notes": ["BoltzTraP2 interpolated the bands from 56 irreducible k-points. The sums over the Fermi surface are at 300 K, without spin–orbit coupling. The plasma frequency is Drude's, unscreened. All electrons are taken to have one mean free path λ, which isn't calculated. Correlations that make electrons heavier are left out."], "structure": {"origin_choice": 2, "cell": {"a": 11.874}, "sites": [["Hf", "48f", 0.4356, 0.125, 0.125], ["Ni", "16c", 0, 0, 0], ["Al", "32e", 0.2049, 0.2049, 0.2049], ["N", "16d", 0.5, 0.5, 0.5]], "relaxed_in": "r²SCAN", "starting_structure": "a guess, made by putting other elements into another crystal's structure, and relaxing or resizing it with learned potentials"}, "values": {"plasma_frequency_eV": 1.63, "rms_fermi_velocity_1e5_m_per_s": 2.75, "resistivity_times_mean_free_path_1e-16_ohm_m2": 53.3}, "ground_state": {"method": "r²SCAN", "program": "dft", "energy_above_hull_meV_per_atom": 0, "magnetic_order": "none"}, "notes_on_the_results": {"notes": ["On their own k-mesh, these sums have 0.20 states per eV and atom at the Fermi level."]}, "run_times": {"this_property": ["r²SCAN single point with band energies, 5 runs (28 atoms, 5×5×5 k-mesh): from 14 s (bands at 29 k-points) to 1.8 min (bands at 320 k-points) on 16 vCPUs (Intel Xeon), summing to 4.6 min.", "BoltzTraP2, band interpolation and Boltzmann transport, 3 runs (28 atoms, 9 bands): from 3 s (29 irreducible k-points) to 6 s (56 irreducible k-points) on 4 vCPUs (Intel Xeon), summing to 14 s.", "Together these used 74 vCPU-minutes."]}}